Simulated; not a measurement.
{"formula": "La5Ge2P2", "space_group": "Cmce", "property": "orbital make-up of the electronic states", "method": {"name": "r²SCAN+rVV10, with Löwdin's projections of the states", "program": "our DFT code", "known_error": "In our tests on 61 crystals, our DFT code and VASP agreed within 0.05 eV on a centre and 1 point on a share nine times in ten, but another choice of orbitals often changes a share by 10 to 60% of itself, and typically moves a centre by 0.1 eV, or by 0.3 for an early metal's d and 0.7 for a metal's p."}, "notes": ["Our DFT code projects the states on free atoms' orbitals, made orthogonal by Löwdin's method, and our own script averages over energy, so counts and shares are approximate.", "A shell's centre is the mean energy of the middle 80% of its filled states, over all its element's atoms, and its marks are the means around their 10% and 90% points. Its count includes its share of the bonds, so a formally empty shell has one too.", "Energies are from the Fermi level, and states are counted down to −12 eV, or −17 for La 5d, Ge 4s, Ge 4p and P 3p. A shell may have gaps between its marks, so its centre is a mean and needn't be a level. Weight in a distant band can pull a mark far out, and the centre too.", "Densities of states are of both spins, and are converged to about 5%, except beside narrow peaks and in dips. Those at the Fermi level are averaged over about 0.1 eV, so beside a steep edge they take in its tail.", "The rest of the states lies in shells that aren't named, such as most elements' outer s, or in no orbital, as between the atoms. Most metals' empty p shells aren't projected on, so their neighbours' counts and shares take in part of that weight.", "The d shell of La is wide enough to take in part of the neighbours' states, so its weight in the filled states and at the Fermi level can be too high.", "The f shell of La is empty in the free atom, so its count is mixed in from other states, and its weight in the filled states and at the Fermi level depends much on the projection."], "structure": {"cell": {"a": 15.088, "b": 7.968, "c": 8.099}, "sites": [["La", "4a", 0, 0, 0], ["La", "16g", 0.1433, 0.1756, 0.3319], ["Ge", "8f", 0, 0.1193, 0.62], ["P", "8d", 0.1997, 0, 0]], "relaxed_in": "r²SCAN+rVV10", "starting_structure": "a guess, made by putting other elements into a known structure and scaling its cell"}, "values": {"filled_shells": {"La 5d": {"electrons_per_atom": 2.1, "centre_eV": null, "lower_mark_eV": null, "upper_mark_eV": -0.2}, "La 4f": {"electrons_per_atom": 0.2, "centre_eV": -1.76, "lower_mark_eV": -4.8, "upper_mark_eV": -0.2}, "Ge 4s": {"electrons_per_atom": 1.3, "centre_eV": -8.02, "lower_mark_eV": -9.0, "upper_mark_eV": -6.4}, "Ge 4p": {"electrons_per_atom": 2.8, "centre_eV": -1.92, "lower_mark_eV": -3.6, "upper_mark_eV": -0.9}, "P 3p": {"electrons_per_atom": 3.8, "centre_eV": -2.72, "lower_mark_eV": -3.5, "upper_mark_eV": -1.8}}, "states_at_the_fermi_level_per_eV_per_atom": 0.8, "mean_states_per_eV_per_atom_in_ranges_from_the_fermi_level": {"−1.5 to 0 eV": 0.5, "−0.3 to 0 eV": 0.92, "0 to 0.3 eV": 0.68, "0 to 1.5 eV": 0.86}, "shares_at_the_fermi_level_percent": {"La 5d": 81, "La 4f": 6, "Ge 4p": 5, "P 3p": 2, "the rest": 5}, "states_at_the_fermi_level_per_eV_per_atom_of_its_element": {"La 5d": 1.17, "La 4f": 0.092, "Ge 4s": 0.011, "Ge 4p": 0.2, "P 3p": 0.078}}, "ground_state": {"method": "r²SCAN+rVV10", "program": "our DFT code", "energy_above_hull_meV_per_atom": 51, "magnetic_order": "none"}, "notes_on_the_results": {"notes": ["Part of La 5d lies far down, among the s bands, which pull its lower mark down to −7.1 eV, and can pull its centre too, which comes out at −2.18 eV, so neither is given as a value.", "Within 1.5 eV of the Fermi level the density of states, per eV and atom and averaged over about 0.1 eV, is highest (1.49) at the upper end of that range. Within 1.5 eV of the Fermi level it is lowest (0.055) at −0.55 eV."]}, "run_times": {"this_property": ["Our DFT code, r²SCAN+rVV10 single point with density of states (18 atoms, 5×5×5 k-mesh, 800-point k-mesh for the density of states): 2.0 min on 16 vCPUs (Intel Xeon)."]}}